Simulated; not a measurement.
{"formula": "Sc2Pd12Ge7", "space_group": "P-6", "property": "Bader charges", "method": {"name": "r²SCAN, with Bader's analysis of the density", "program": "our DFT code", "known_error": "In our tests on over 100 crystals, our DFT code's and VASP's mean charges of an element differed by 0.01 e in the median, and by about 0.3 e at most, in perchlorates, where our DFT code's match a calculation with all the electrons."}, "notes": ["Sites are numbered by element in the order of the structure's list, and are given only where an element's atoms differ by 0.05 e or more.", "A Bader charge is not an oxidation state: in a salt it's usually smaller, and in an alloy it also counts how the atoms share the space.", "Our own script averages the atoms' charges, and gives any maximum of the density on a bond between two like atoms of a non-metal or metalloid to those atoms.", "Electrons between the atoms, as in an electride, count as an atom's unless the density has a maximum there."], "structure": {"cell": {"a": 10.217, "c": 3.708}, "sites": [["Sc", "1a", 0, 0, 0], ["Sc", "1d", "1/3", "2/3", 0.5], ["Pd", "3j", 0.1117, 0.4033, 0], ["Pd", "3j", 0.3944, 0.2182, 0], ["Pd", "3k", 0.0491, 0.7782, 0.5], ["Pd", "3k", 0.5311, 0.1002, 0.5], ["Ge", "1e", "2/3", "1/3", 0], ["Ge", "3j", 0.0799, 0.6227, 0], ["Ge", "3k", 0.2523, 0.0417, 0.5]], "relaxed_in": "r²SCAN", "starting_structure": "a guess, made by putting other elements into a known structure and scaling its cell"}, "values": {"mean_charges_e": {"Sc": 1.64, "Pd": -0.39, "Ge": 0.19}, "charges_of_unlike_sites_e": {"Pd1": -0.52, "Pd2": -0.34, "Pd3": -0.52, "Pd4": -0.16, "Ge1": 0.44, "Ge2": 0.16, "Ge3": 0.15}, "mean_basin_volumes_Å3": {"Sc": 12.2, "Pd": 17.2, "Ge": 14.9}}, "ground_state": {"method": "r²SCAN", "program": "our DFT code", "energy_above_hull_meV_per_atom": 23, "magnetic_order": "none"}, "run_times": {"this_property": ["Our DFT code, r²SCAN single point with Bader charges (21 atoms, 325 k-points): 35 s on 16 vCPUs (Intel Xeon)."]}}